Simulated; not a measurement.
{"material": "R-3 MgTiO₃(0001) on R-3c Fe₂O₃(0001)", "family": "junctions of semiconductors and insulators", "design": {"substrate": "Fe2O3", "film": "MgTiO3", "fit": 1}, "method": "One abrupt interface between two stoichiometric slabs in vacuum, at 0 K, with the film strained to the substrate. Indices are on the axes of each space group's standard setting. Each crystal was relaxed beforehand in r²SCAN+rVV10 in VASP. The learned potential PET-MAD ranked its faces and endings, and with D3 chose the arrangement, and but for magnetic metals and some other magnets set the film's thinning and inner displacements and each slab's far face, which DFT holds as they are. r²SCAN+rVV10 in our DFT code (PAW, 480 eV, dipole correction) relaxed up to 6 Å on each side of the interface, and the same atoms of each slab alone, for up to three pairs of endings. The values are those of the pair with the highest work of separation less the cost of its two cuts, which is the potential's less what the bare slabs gain in DFT. Band edges are those of the unstrained bulk crystals in HSE06, plus any spin–orbit shift from r²SCAN in VASP, lined up by the atoms' potentials in each slab's middle, and followed to the interface along any field there.", "check_against_measurements": {"summary": "The valence offsets were compared with published measurements on 103 pairs, whatever face was measured, and the conduction offsets on 40, many of them derived from measured gaps. They were 0.91 and 0.93 eV off (root mean square). Half of the valence offsets were within 0.38 eV, but 19 missed by over 1 eV, and the worst by 3.9 eV. Sorted afterwards, those with a face that is said to be made neutral by a partly filled plane, or with a warning of a field, did no better than predicting no change, and those with a gap of over 6 eV were about 1.2 eV off. The work and the dipole are unchecked. About a fifth of the library was added after this comparison: most of its magnets, ordered alloys and semimetals, every crystal of over 24 atoms, and those with Pr, Nd or a noble gas.", "properties": {"valence offset": {"bar": "missed, with a mean error in a change of 0.92 eV, against a bar of 0.35 and 1.76 for predicting no change", "least_change_taken_as_resolved": "0.95 eV"}, "conduction offset": {"bar": "missed, with a mean error in a change of 0.70 eV, against a bar of 0.35 and 1.42 for predicting no change", "least_change_taken_as_resolved": "0.95 eV"}}}, "known_limit": "Our DFT code often warns that a k-mesh, which is shifted off Γ, lacks the crystal's symmetry. For 107 bulk crystals with that warning, the HSE06 gaps were within 0.1 eV of VASP's. Its effect on the slabs is untested.", "warnings": ["HSE06 can miss a magnet's gap by over 1 eV. It makes those of iron(III)'s and chromium(III)'s oxides too wide, and those of manganese(II)'s compounds too narrow.", "Nothing tests how far the two crystals would react in time, or whether this interface could be grown. Other faces, endings or oxygen contents can give very different values."], "substrate": {"formula": "Fe2O3", "space_group": "R-3c", "lattice_lengths_A": [4.993, 4.993, 13.698], "face": "(0001)", "cells_in_the_ending": 1, "outer_planes_before_relaxing": "Fe, O₃ at 0.8 Å, Fe at 1.7 Å, Fe at 2.3 Å", "on_the_relaxed_bare_face": "each element's outermost atom lies at a depth of 0.0 Å for Fe and 0.3 Å for O", "space_group_note": "The group is that without the spins. The cell was relaxed in a magnetic order of lower symmetry.", "hse06_gap_eV": 3.44, "r2scan_rvv10_gap_without_spin_orbit_coupling_eV": 1.54, "spin_orbit_coupling_included": false, "bare_ionisation_energy_eV": 5.98, "bare_electron_affinity_eV": 2.54}, "film": {"formula": "MgTiO3", "space_group": "R-3", "lattice_lengths_A": [5.045, 5.045, 13.805], "face": "(0001)", "cells_in_the_ending": 1, "outer_planes_before_relaxing": "Mg, O₃ at 0.9 Å, Ti at 1.7 Å, Ti at 2.3 Å", "on_the_relaxed_bare_face": "each element's outermost atom lies at a depth of 0.0 Å for Mg, 0.3 Å for O and 1.2 Å for Ti", "note": "The lattice lengths are the unstrained crystal's, and the bare levels the strained film's.", "hse06_gap_eV": 5.27, "r2scan_rvv10_gap_without_spin_orbit_coupling_eV": 4.02, "spin_orbit_coupling_included": false, "bare_ionisation_energy_eV": 6.62, "bare_electron_affinity_eV": 1.36}, "fit": "1 cell of MgTiO₃(0001) on 1 of Fe₂O₃(0001), with [11-20] along [1-210], in 21.6 Å² and 90 atoms; the film is strained by −1.0% and −1.0% in the plane and +0.9% along its normal", "values": {"valence_offset_eV": -1.46, "conduction_offset_eV": 0.36, "work_of_separation_J_per_m2": 2.95, "shortest_distance_across_A": 2.09, "interface_dipole_eV": -0.82, "alignment": "straddling (type I), with the lower conduction edge in Fe₂O₃ and the higher valence edge in Fe₂O₃"}, "standard_errors": {}, "definitions": {"valence_offset_eV": "The film's valence edge less the substrate's.", "conduction_offset_eV": "The film's conduction edge less the substrate's.", "work_of_separation_J_per_m2": "The energy to part the interface into two relaxed slabs, with the film still strained.", "shortest_distance_across_A": "The shortest distance between an atom of the substrate and one of the film.", "interface_dipole_eV": "How far joining raises the film's levels against the substrate's, from where a common vacuum level puts them."}, "search": ["the learned potential PET-MAD, with D3's dispersion, relaxed 32 placings, and has a work of separation of 2.84 J/m² for this one", "Fe₂O₃ ends, before relaxing and in one cell of its face, in Fe, O₃ at 0.8 Å, Fe at 1.7 Å, Fe at 2.3 Å", "MgTiO₃ ends, before relaxing and in one cell of its face, in Mg, O₃ at 0.9 Å, Ti at 1.7 Å, Ti at 2.3 Å", "the potential has no spin, and was given Ga in place of Fe"], "other_endings": [], "bonding": "shortest distance across 2.09 Å (Mg–O, the film's atom first); contacts within 1.17 times their covalent radii and 0.7 Å of both atoms' shortest: Mg–O 13.9 per nm² at 2.09 Å, O–Fe 13.9 per nm² at 2.19 Å", "magnetism": ["bulk Fe₂O₃ is antiferromagnetic, with 3.9 µB on Fe, which came lowest from 10 collinear starts in VASP's r²SCAN before it was relaxed, by 102 meV for each magnetic atom; longer and non-collinear orders weren't tried, and the real crystal's may differ", "in our DFT code's spheres, which differ from VASP's, its magnetic atoms nearest the interface have 3.6 µB on Fe, against 3.3 µB on Fe at the bare face; inside the slab they have 3.7 µB on Fe", "Fe₂O₃'s cells are counted as magnetic ones, and its slab's moments needn't cancel", "with spins started as in the bulk, the joined cell has 0.0 µB, and its parts 0.0"], "moments_of_the_structures_atoms_bohr_magnetons": [3.33, -0.02, -0.02, -0.02, -3.63, -3.75, 0.03, 0.03, 0.03, 3.68, 3.69, 0.0, 0.0, 0.0, -3.68, -3.69, -0.0, -0.0, -0.0, 3.69, 3.69, 0.0, 0.0, -0.0, -3.69, -3.69, 0.0, 0.0, 0.0, 3.69, 3.69, 0.0, 0.0, 0.0, -3.69, -3.69, -0.0, -0.0, -0.0, 3.68, 3.68, -0.0, -0.0, -0.0, -3.69, -3.72, -0.04, -0.04, -0.04, 3.63, 0.0, 0.0, 0.0, 0.0, -0.0, -0.0, 0.0, 0.0, 0.0, -0.0, 0.0, 0.0, 0.0, 0.0, -0.0, -0.0, 0.0, 0.0, 0.0, 0.0, -0.0, 0.0, 0.0, 0.0, 0.0, 0.0, 0.0, 0.0, 0.0, -0.0, 0.0, 0.0, 0.0, 0.0, 0.0, 0.03, 0.04, 0.04, 0.04, -0.0], "structure": {"cell_A": [[4.993, 0.0, 0.0], [-2.496, 4.324, 0.0], [0.0, 0.0, 53.76]], "symbols": "Fe O O O Fe Fe O O O Fe Fe O O O Fe Fe O O O Fe Fe O O O Fe Fe O O O Fe Fe O O O Fe Fe O O O Fe Fe O O O Fe Fe O O O Fe Mg O O O Ti Ti O O O Mg Mg O O O Ti Ti O O O Mg Mg O O O Ti Ti O O O Mg Mg O O O Ti Ti O O O Mg", "substrate_atoms": 50, "positions_from_the_learned_potential_A": [[0.0, 0.0, 7.21], [3.33, 2.76, 7.34], [0.94, 1.5, 7.34], [3.22, 0.06, 7.34], [0.0, 2.88, 8.22], [2.5, 1.44, 8.58], [-0.77, 1.54, 9.57], [1.54, 2.88, 9.57], [-0.77, 4.22, 9.58], [2.5, 4.32, 10.44], [-0.0, 2.88, 10.98], [0.77, 1.33, 11.82], [3.46, 0.0, 11.82], [-1.73, 3.0, 11.82], [2.5, 1.44, 12.66], [0.0, 0.0, 13.27], [1.73, 0.11, 14.1], [4.03, 1.44, 14.1], [1.73, 2.77, 14.1], [-0.0, 2.88, 14.94], [2.5, 1.44, 15.55], [0.77, 4.21, 16.39], [-1.53, 2.88, 16.39], [0.77, 1.55, 16.39], [2.5, 4.32, 17.22], [0.0, 2.88, 17.83], [1.73, 3.0, 18.67], [1.53, 0.0, 18.67], [-0.77, 1.33, 18.67], [2.5, 1.44, 19.5], [0.0, 0.0, 20.12], [3.26, 2.77, 20.95], [0.96, 1.44, 20.95], [3.26, 0.11, 20.95], [-0.0, 2.88, 21.79], [2.5, 1.44, 22.4], [-0.77, 1.55, 23.24], [1.53, 2.88, 23.24], [-0.77, 4.21, 23.24], [4.99, 0.0, 24.05], [-0.0, 2.88, 24.64], [0.76, 1.32, 25.46], [3.47, 0.0, 25.46], [3.25, 3.01, 25.46], [2.5, 1.44, 26.3], [4.99, 0.0, 26.86], [1.72, 0.11, 27.7], [4.03, 1.44, 27.7], [1.73, 2.78, 27.7], [-0.0, 2.88, 28.41], [2.49, 1.45, 46.55], [-0.97, 4.2, 46.17], [-0.66, 1.4, 46.17], [1.61, 3.07, 46.16], [-0.01, 2.89, 45.32], [4.99, 0.01, 44.82], [-1.56, 2.96, 43.95], [0.71, 1.51, 43.95], [0.83, 4.2, 43.95], [2.49, 1.45, 42.99], [-0.0, 2.89, 42.46], [4.02, 1.36, 41.52], [1.8, 2.82, 41.52], [1.65, 0.17, 41.52], [-0.0, 0.01, 40.7], [2.49, 1.45, 40.1], [3.46, 0.1, 39.28], [3.18, 2.96, 39.28], [0.84, 1.29, 39.28], [-0.0, 2.89, 38.36], [-0.0, 0.01, 37.79], [1.52, 2.8, 36.88], [-0.69, 4.26, 36.88], [-0.85, 1.61, 36.88], [2.49, 1.45, 36.06], [-0.0, 2.89, 35.46], [0.96, 1.54, 34.63], [3.18, 0.08, 34.63], [3.33, 2.73, 34.63], [-0.0, 0.01, 33.71], [2.49, 1.45, 33.15], [-0.98, 4.26, 32.23], [-0.7, 1.36, 32.23], [1.67, 3.05, 32.23], [-0.01, 2.89, 31.43], [4.99, 0.01, 30.81], [-1.51, 2.98, 30.01], [0.67, 1.54, 30.01], [0.82, 4.14, 30.01], [2.49, 1.45, 29.08]], "relaxed_positions_A": [[0.0, 0.0, 7.21], [3.33, 2.76, 7.34], [0.94, 1.5, 7.34], [3.22, 0.06, 7.34], [0.0, 2.88, 8.22], [2.5, 1.44, 8.58], [-0.77, 1.54, 9.57], [1.54, 2.88, 9.57], [-0.77, 4.22, 9.58], [2.5, 4.32, 10.44], [-0.0, 2.88, 10.98], [0.77, 1.33, 11.82], [3.46, 0.0, 11.82], [-1.73, 3.0, 11.82], [2.5, 1.44, 12.66], [0.0, 0.0, 13.27], [1.73, 0.11, 14.1], [4.03, 1.44, 14.1], [1.73, 2.77, 14.1], [0.0, 2.88, 14.94], [2.5, 1.44, 15.55], [0.77, 4.21, 16.39], [-1.53, 2.88, 16.39], [0.77, 1.55, 16.39], [2.5, 4.32, 17.22], [0.0, 2.88, 17.83], [1.73, 3.0, 18.67], [1.53, 0.0, 18.67], [-0.77, 1.33, 18.67], [2.5, 1.44, 19.5], [0.0, 0.0, 20.12], [3.26, 2.77, 20.95], [0.96, 1.44, 20.95], [3.26, 0.11, 20.95], [0.0, 2.88, 21.79], [2.5, 1.44, 22.4], [-0.77, 1.55, 23.24], [1.53, 2.88, 23.24], [-0.77, 4.21, 23.24], [4.99, 0.0, 24.06], [-0.0, 2.88, 24.67], [0.77, 1.33, 25.5], [3.46, 0.0, 25.5], [3.26, 2.99, 25.5], [2.5, 1.44, 26.34], [4.99, 0.0, 26.93], [1.73, 0.1, 27.76], [4.04, 1.45, 27.76], [1.71, 2.78, 27.76], [-0.0, 2.89, 28.53], [2.49, 1.45, 46.64], [-0.97, 4.2, 46.26], [-0.66, 1.4, 46.26], [1.61, 3.07, 46.26], [-0.01, 2.89, 45.42], [4.99, 0.01, 44.92], [-1.56, 2.96, 44.04], [0.71, 1.51, 44.04], [0.83, 4.2, 44.04], [2.49, 1.45, 43.08], [-0.0, 2.89, 42.55], [4.02, 1.36, 41.62], [1.8, 2.82, 41.62], [1.65, 0.16, 41.62], [-0.0, 0.01, 40.79], [2.49, 1.45, 40.19], [3.46, 0.09, 39.37], [3.18, 2.96, 39.37], [0.84, 1.29, 39.37], [-0.0, 2.89, 38.46], [-0.0, 0.01, 37.89], [1.53, 2.8, 36.97], [-0.69, 4.26, 36.97], [-0.84, 1.61, 36.97], [2.49, 1.45, 36.15], [-0.0, 2.89, 35.55], [0.96, 1.53, 34.73], [3.18, 0.08, 34.73], [3.33, 2.73, 34.73], [-0.0, 0.01, 33.81], [2.49, 1.45, 33.24], [-0.97, 4.25, 32.32], [-0.7, 1.36, 32.32], [1.66, 3.05, 32.32], [-0.0, 2.89, 31.52], [4.99, 0.0, 30.9], [-1.52, 2.97, 30.11], [0.69, 1.53, 30.11], [0.83, 4.16, 30.11], [2.49, 1.44, 29.17]], "largest_force_eV_per_A": 0.032}, "run_times": ["structure search with the learned potential PET-MAD and D3 (90 atoms): 147 s on 16 vCPUs (AMD EPYC).", "r²SCAN+rVV10 potentials and edges of a bulk crystal in our DFT code, 2 runs (10 atoms): 5 to 8 s each on 16 vCPUs (AMD EPYC).", "HSE06 band edges of a bulk crystal in our DFT code, 2 runs (10 atoms): 7 to 16 s each on 16 vCPUs (AMD EPYC).", "r²SCAN+rVV10 relaxation of a slab in our DFT code, 3 runs (40 to 90 atoms): 27 to 506 s each on 16 vCPUs (AMD EPYC, Intel Xeon).", "r²SCAN+rVV10 single point of a slab in our DFT code, 3 runs (40 to 90 atoms): 27 to 228 s each on 16 vCPUs (Intel Xeon)."]}